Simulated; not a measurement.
{"property": "migration barrier, by several methods", "host": "YF3", "host_structure": "orthorhombic", "defect": "vacancy of F", "charge": 1, "unpaired_electrons": 0, "definition": "One hop of an atom of F into the fully charged vacancy, over the second shortest distance between two sites of that element (in r²SCAN's perfect crystal, 2.56 Å), counted from the lower of its two ends. It had one elastic band, and no other path or form was sought, so it needn't be the barrier to long-range diffusion. That charge needn't be the stable one. That element also has another sort of site, where the vacancy's energy isn't compared here.", "in_every_method": "The structures are r²SCAN's, in fixed supercells on the host's r²SCAN lattice, and the other methods' values are at those. A method shares the doubts of those that it builds on. There is no zero-point, thermal or spin–orbit term, and the two functionals have no added dispersion term. The supercells have no spin polarisation. A charged cell has a uniform background, and no correction, which would nearly cancel in a barrier.", "check_against_measurements": "The measured barriers were in cubic halides, LiH, MgO and SrTiO₃, and all but one were under 1 eV, so they say little of other oxides, nitrides or higher charges, whose errors may be several times as large.", "methods": [{"method": "r²SCAN", "program": "dft", "how": "Plane-wave PAW DFT at 520 eV, in 256 sites. The structures were relaxed with Γ alone, and the value is from single points with one mean-value k-point.", "known_error": "It missed 18 measured barriers of vacancies in simple salts and oxides by 0.10 eV on average (at worst 0.34 too low).", "barrier_eV": 0.2, "energies_of_the_band's_images_as_relaxed_eV": [0.0, 0.07, 0.19, 0.2, 0.19, 0.07, 0.0]}, {"method": "HSE06", "program": "dft", "how": "r²SCAN's value, plus the change from r²SCAN to HSE06 in self-consistent single points, in 64 sites at 520 eV with 2×2×2 k-points.", "known_error": "It missed 18 measured barriers of vacancies in simple salts and oxides by 0.12 eV on average (at worst 0.38 too low).", "barrier_eV": 0.14}, {"method": "RPA+ on r²SCAN's orbitals", "program": "dft", "how": "r²SCAN's value, plus the change from r²SCAN to exact exchange with random-phase correlation and a local short-range correction, evaluated once on r²SCAN's orbitals. That is for the whole cell of 64 sites at 500 eV, without the cores' correlation, at the one k-point (½, ½, 0).", "known_error": "It missed 18 measured barriers of vacancies in simple salts and oxides by 0.09 eV on average (at worst 0.33 too low). Another k-point moved its change by up to 0.24 eV in a test with a small gap, and by 0.03 or less in four others.", "barrier_eV": 0.19, "each_run_with_its_scf": ["6.8 minutes on 32 vCPUs, with 13 GiB", "7.2 minutes on 32 vCPUs, with 13 GiB"]}, {"method": "RPA+ on HSE06's orbitals", "program": "dft", "how": "HSE06's value, plus the change from HSE06 to exact exchange with random-phase correlation and a local short-range correction, evaluated once on HSE06's orbitals. That is for the whole cell of 64 sites at 500 eV, without the cores' correlation, at the one k-point (½, ½, 0).", "known_error": "It missed 18 measured barriers of vacancies in simple salts and oxides by 0.09 eV on average (at worst 0.34 too low). Other k-points moved its change by up to 0.05 eV in five hops in Si and Ge.", "barrier_eV": 0.19, "each_run_with_its_scf": ["8.4 minutes on 32 vCPUs, with 19 GiB", "8.8 minutes on 32 vCPUs, with 19 GiB"]}, {"method": "CCSD(T) embedded in RPA+", "program": "dft", "how": "The value in RPA+ on HSE06's orbitals, plus the change when coupled cluster with singles, doubles and perturbative triples replaces it for 56 electrons on and around 4 F and 3 Y, in the same cell and at the same k-point. It keeps about 8 to 11 virtual natural orbitals for each occupied one, with an MP2 correction for more. The rest of the crystal stays in RPA+.", "known_error": "It missed 18 measured barriers of vacancies in simple salts and oxides by 0.09 eV on average (at worst 0.34 too low). A larger region or more virtual orbitals moved it by up to 0.03 eV in five simple closed-shell hops.", "barrier_eV": 0.16, "each_run_with_its_scf_and_rpa": ["27.8 minutes on 32 vCPUs, with 37 GiB", "24.0 minutes on 32 vCPUs, with 36 GiB"]}], "warnings_in_those_runs": {"correlation_precision": "With these settings, the correlated method runs partly below double precision."}, "structures": {"about": "r²SCAN's places in the smaller cell, in Å, of the atoms near the change, at the minimum and then at the saddle, where like atoms are paired by nearness. A star marks CCSD(T)'s region.", "unit_cell_ang": [[0.0, 0.0, 4.377], [6.374, 0.0, 0.0], [0.0, 6.862, 0.0]], "supercell_ang": [[6.374, 6.862, 0.0], [-6.374, 6.862, 0.0], [-6.374, 0.0, 8.754]], "atoms": ["F* 0.00 0.00 0.00 → 0.13 1.14 0.21", "Y* 1.35 1.07 -1.51 → 1.32 1.14 -1.62", "Y* -2.01 1.06 0.23 → -2.05 1.14 0.27", "Y* -0.22 -2.29 0.76 → -0.22 -2.42 0.77", "F* 2.20 1.18 0.79 → 2.45 1.14 0.94", "F* -0.91 1.10 2.25 → -1.03 1.14 2.38", "F* -0.91 1.29 -1.92 → -0.95 1.14 -2.03", "F -2.12 -1.04 1.00 → -1.92 -0.98 0.95", "F 1.08 -1.02 2.14 → 1.01 -0.97 1.98", "F 1.07 -1.03 -2.21 → 0.98 -1.01 -2.08", "Y 1.28 1.12 2.92 → 1.24 1.14 2.83", "F -1.21 -2.26 -1.31 → -1.21 -2.26 -1.29", "F 1.00 3.23 1.97 → 1.01 3.26 1.98", "F -1.84 3.20 0.91 → -1.93 3.27 0.95", "F 2.02 -2.32 0.13 → 2.01 -2.34 0.12", "F 0.99 3.25 -2.05 → 0.98 3.30 -2.08"]}, "run_times": ["r²SCAN relaxation of the crystal, in the DFT code (16 atoms): 24 s on 16 vCPUs (AMD EPYC).", "r²SCAN relaxation, in the DFT code, 4 runs (63 to 255 atoms): 11 to 59 s each on 16 vCPUs (AMD EPYC).", "r²SCAN elastic band, in the DFT code, 2 runs (63 to 255 atoms): 25 to 118 s each on 32 vCPUs (AMD EPYC).", "r²SCAN single point, in the DFT code, 4 runs (63 to 255 atoms): 11 to 65 s each on 16 vCPUs (AMD EPYC).", "HSE06 single point, in the DFT code, 2 runs (63 atoms): 59 to 66 s each on 16 vCPUs (AMD EPYC).", "RPA+ single point on r²SCAN's orbitals, in the DFT code, 2 runs (63 atoms): 413 to 435 s each on 32 vCPUs (AMD EPYC).", "RPA+ single point on HSE06's orbitals, in the DFT code, 2 runs (63 atoms): 505 to 530 s each on 32 vCPUs (AMD EPYC).", "CCSD(T) within RPA+ single point on HSE06's orbitals, in the DFT code, 2 runs (63 atoms): 1,444 to 1,668 s each on 32 vCPUs (AMD EPYC)."]}